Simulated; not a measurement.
{"formula": "LaAgW2O8", "space_group": "C2/m", "property": "band gap", "method": {"name": "HSE06, without phonons or spin–orbit coupling, but for the values that name the coupling", "program": "dft"}, "notes": ["The change that spin–orbit coupling makes to the gap is from HSE06 made self-consistent with it.", "Coordinates of k are in the reciprocal axes of the conventional cell."], "structure": {"cell": {"a": 10.297, "b": 11.145, "c": 7.402, "beta": 128.67}, "sites": [["Ag", "4i", 0.197, 0, 0.5143], ["La", "4g", 0, 0.1983, 0], ["W", "4h", 0, 0.3389, 0.5], ["W", "4i", 0.2892, 0, 0.0262], ["O", "4i", 0.0609, 0, 0.8595], ["O", "4i", 0.4817, 0, 0.6635], ["O", "8j", 0.0516, 0.2416, 0.3652], ["O", "8j", 0.1799, 0.3765, 0.095], ["O", "8j", 0.2204, 0.3799, 0.756]], "relaxed_in": "r²SCAN", "starting_structure": "a guess, made by putting other elements into another crystal's structure, and relaxing or resizing it with learned potentials"}, "values": {"band_gap_eV": 4.47, "gap_type": "indirect", "valence_top_at": "Γ", "conduction_bottom_at": "zone-boundary point k = (0, 0, 0.5)", "least_direct_gap_eV": 4.6, "least_direct_gap_at": "Γ", "band_gap_with_spin_orbit_eV": 4.42, "least_direct_gap_with_spin_orbit_eV": 4.54}, "ground_state": {"method": "r²SCAN", "program": "dft", "energy_above_hull_meV_per_atom": 0, "band_gap_eV": 3.25, "band_gap_with_spin_orbit_eV": 3.18, "magnetic_order": "none"}, "notes_on_the_results": {"on_the_method": {"known_error": "In our tests on 35 oxides of early transition metals to which it gave over 4 eV, HSE06's gap was always wider than the measured one, mostly an edge of absorption, by 1.0 eV on average."}}, "run_times": {"this_property": ["HSE06 single point with band energies, 2 runs (24 atoms): 24 s (12 k-points, bands at 2 k-points) and 37 s (16 k-points, bands at 3 k-points) on 16 vCPUs (AMD EPYC).", "HSE06+SOC single point with band energies (24 atoms, 12 k-points, bands at 2 k-points): 2.3 min on 32 vCPUs (AMD EPYC).", "Together these used 89 vCPU-minutes."]}}